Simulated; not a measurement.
{"series": "Thermal ALD from Ni(EtCp)2 and Al(CH3)2Cl and then H2", "what_changes": "the film or its face", "about": "These values are gathered from the members' own records, and the series may have further members that aren't given here. A pair of members is compared in the methods that have both. The methods disagree on it if two put it in opposite orders, each by more than any stated margin, and it's otherwise too close to tell if one is within that margin. Signs are counted likewise. A percentage is null where the mean size is within the margin. Agreement between methods doesn't show that they're right.", "quantities": [{"quantity": "the lowest temperature at which one dose of the precursor by itself leaves a C atom a nm² in broken ligands, in K", "methods_and_checks": ["Our own mean-field simulations of thermal ALD on one face of the film, every 25 °C from 50 to 650 °C, with rate constants from plane-wave DFT: rev-vdW-DF2's structures and vibrations, and each functional's single points. Doses are 10 Pa of the precursor for 2 s and 100 Pa of each co-reactant for 10 s. optB88-vdW is close kin to rev-vdW-DF2, and RPBE has no dispersion, which can give a molecule a false barrier to landing. The model has only the film's own surface and buries free carbon only where a quantity says so, so it can miss the decomposition that ends a real window. It assumes that by-products never return, so that an uphill cycle can run, that a dose of Si or B limits itself, and that just one layer of a compound film can react in a cycle, and mixes freely. It also assumes that H and a co-reactant's own species don't crowd the precursor's, though in DFT's layers they do. Many windows rest on that, so a note gives rev-vdW-DF2's value with shared crowding where it differs. Each cycle has its own list of steps, whose choice can change a carbon-bearing precursor's growth hundreds of times, and decide whether there is any. A full layer can jam, since a step's products need their whole size in it, which can give a false lack of growth. Growth can be very sensitive to those sizes: making one residue 7% smaller cut one cycle's a hundredfold, and giving fragments that differ only in H their own sizes, in place of one, moved some onsets by over 200 K, in several functionals alike. Growth counts as the film's where it's near its composition, the precursor doesn't go on depositing with its residues, and no one foreign solid stays favoured, with over one atom a nm² of its foreign elements on the face, through all the doses (in unlimited growth, the precursor's) of the last cycle, or of most of the last ones where they swing. One usually is after some dose, so a real film may be impure. Growth doesn't count as self-limited where a longer dose of the precursor, or of a co-reactant with Al or Zn, was found to raise the deposit steeply, to several layers. All four functionals put every checked deposition from a halide, a carbonyl or RuO4 too far uphill, by about half of its enthalpy's mean size, so a lack of growth, or etching, may be false even where they agree. This model missed our pass mark against published processes (70% of each outcome right, and temperatures within 50 K, better than guessing their median and 75% in order). So did an earlier version, whose cases guided its changes. It ran at its own doses, on flat faces, and is fitted to no case, but wasn't built blind to any. Growth counted, self-limited or not, at any temperature that the paper tried, unless one foreign solid stayed favoured. The figures are rev-vdW-DF2's. Its new cases are too few for a pass. Of 6 processes that grew the metal, it grew it in 3, but all of those are just old cases with one more dose. In 6 that grew an oxide or a nitride, it grew no metal, but nothing else either. For 7 precursors, its temperatures of decomposition were a mean 219 K from the published ones (42% of the absolute temperature; +162 K with its sign), or 120 K (23%; +40 K) if their carbon can become graphite, against 85 K for guessing their median. Many of the published ones are only upper bounds, and one is disputed. On the old cases, which are no test of the changes, it grew the metal in 19 of the 24 that did (RPBE in 4, and rev-vdW-DF2 in 2 if every adsorbate crowds every other), and wrongly in 3 of the 11 that didn't. It was off by 78 K (16%; +58 K) in 18 lowest reported temperatures of growth, against 47 K for guessing, and by 267 K (50%; +255 K) in 8 of decomposition, or 126 K (24%; +37 K) with graphite, against 86 K. Temperatures outside 50 to 650 °C count as those ends, and without graphite 9 of the 15 precursors didn't decompose below 650 °C. Most of the processes that grew the metal burn the ligands of Ru, Rh or Ir, and none confirms the model's growth from a chloride, or of a silicide or an aluminide. The model also missed our pass mark on published processes for Co, Cu, Ni, Pt, W and four nitrides, with no silicide or aluminide among them. They were listed beforehand, but the model was then changed after runs on closely related cycles, and a few weren't calculated. In rev-vdW-DF2 it grew the metal in 13 of 15 that did (7 if every adsorbate crowds every other, and 4 in RPBE), though two of those were only a Cu precursor's own decomposition. The count stayed at 13 until more of nitrogen's steps were added, which made it 14, but that came after these results had been seen, so the gain is no test. It grew the metal in just 2 of 12 more that had been set aside as poorer tests. It grew a conducting nitride in 2 of 10 that did, and only from 450 °C. Of 28 that gave an oxide, another nitride or nothing, it wrongly grew the conductor in 11 (4 with that crowding), and nothing in 14. With O₂ or O₃ as the only co-reactant, all 12 processes of Co, Cu, Ni and W really gave oxides, but it gave the metal in 7. It was off by a mean 122 K (23% of the absolute temperature; +89 K with its sign) in 11 lowest reported temperatures of growth, most of all on the nitrides, against 79 K for guessing their median. In 11 temperatures of decomposition, many only bounds and none on Cu or Ni, it was off by 264 K (51%; +264 K), or 135 K (26%; +84 K) with graphite, against 66 K. Those figures count as 650 °C the 2 that didn't grow below that, and the 7 that didn't decompose (1 with graphite)."], "members": [{"member": "NiAl(100)", "note": "Perhaps lower in rev-vdW-DF2, r²SCAN+rVV10, optB88-vdW and RPBE. The precursor's carbon has no sink in the model's main runs, so any that stays shuts the face, and limits the growth by assumption. A lack of deposition by the precursor alone, or a window's upper end, is therefore no sign that it's stable. In the other limit, if its carbon can also become graphite with no barrier, which may be too easy, the precursor alone first goes on depositing at 400 °C in rev-vdW-DF2. Only bare C atoms and chains become graphite, so any other fragments can jam the face, and delay that by over 100 K.", "rev-vdW-DF2": 323.0, "r²SCAN+rVV10": 323.0, "optB88-vdW": 323.0, "RPBE": 323.0}, {"member": "NiAl(110)", "note": "None up to 923 K in rev-vdW-DF2 and RPBE. Perhaps lower in r²SCAN+rVV10. Any metal from the precursor by itself grows at this compound face's rates, though it would soon cover the face, so such growth may be false. The precursor's carbon has no sink in the model's main runs, so any that stays shuts the face, and limits the growth by assumption. A lack of deposition by the precursor alone, or a window's upper end, is therefore no sign that it's stable. In the other limit, if its carbon can also become graphite with no barrier, which may be too easy, the precursor alone first goes on depositing at 225 °C in rev-vdW-DF2. Only bare C atoms and chains become graphite, so any other fragments can jam the face, and delay that by over 100 K.", "r²SCAN+rVV10": 323.0, "optB88-vdW": 498.0}, {"member": "Ni₂Al₃(10-11)", "note": "None up to 923 K in RPBE. Perhaps lower in rev-vdW-DF2 and optB88-vdW. The precursor's carbon has no sink in the model's main runs, so any that stays shuts the face, and limits the growth by assumption. A lack of deposition by the precursor alone, or a window's upper end, is therefore no sign that it's stable. In the other limit, if its carbon can also become graphite with no barrier, which may be too easy, the precursor alone first goes on depositing at 400 °C in rev-vdW-DF2. Only bare C atoms and chains become graphite, so any other fragments can jam the face, and delay that by over 100 K.", "rev-vdW-DF2": 323.0, "r²SCAN+rVV10": 348.0, "optB88-vdW": 323.0}], "agreement": {"margin": 25.0, "all methods but RPBE": {"on_each_member's_sign": {"agree": 3, "disagree": 0}, "on_each_pair's_order": {"agree": 0, "disagree": 0, "too_close_to_tell": 3}}, "all methods": {"on_each_member's_sign": {"agree": 3, "disagree": 0}, "on_each_pair's_order": {"agree": 0, "disagree": 0, "too_close_to_tell": 3}}, "optB88-vdW against r²SCAN+rVV10": {"on_each_member's_sign": {"agree": 3, "disagree": 0}, "on_each_pair's_order": {"agree": 0, "disagree": 0, "too_close_to_tell": 3}, "mean_difference": 50.0, "mean_absolute_difference_as_percent_of_the_mean_size": 20.1, "mean_absolute_difference_in_changes_between_members_as_percent_of_their_mean_size": null}, "rev-vdW-DF2 against r²SCAN+rVV10": {"on_each_member's_sign": {"agree": 2, "disagree": 0}, "on_each_pair's_order": {"agree": 0, "disagree": 0, "too_close_to_tell": 1}, "mean_difference": -12.5, "mean_absolute_difference_as_percent_of_the_mean_size": 3.7, "mean_absolute_difference_in_changes_between_members_as_percent_of_their_mean_size": null}}}, {"quantity": "the lowest temperature at which the precursor by itself goes on depositing if its carbon can also become graphite with no barrier, in K", "methods_and_checks": ["Our own mean-field simulations of thermal ALD on one face of the film, every 25 °C from 50 to 650 °C, with rate constants from plane-wave DFT: rev-vdW-DF2's structures and vibrations, and each functional's single points. Doses are 10 Pa of the precursor for 2 s and 100 Pa of each co-reactant for 10 s. optB88-vdW is close kin to rev-vdW-DF2, and RPBE has no dispersion, which can give a molecule a false barrier to landing. The model has only the film's own surface and buries free carbon only where a quantity says so, so it can miss the decomposition that ends a real window. It assumes that by-products never return, so that an uphill cycle can run, that a dose of Si or B limits itself, and that just one layer of a compound film can react in a cycle, and mixes freely. It also assumes that H and a co-reactant's own species don't crowd the precursor's, though in DFT's layers they do. Many windows rest on that, so a note gives rev-vdW-DF2's value with shared crowding where it differs. Each cycle has its own list of steps, whose choice can change a carbon-bearing precursor's growth hundreds of times, and decide whether there is any. A full layer can jam, since a step's products need their whole size in it, which can give a false lack of growth. Growth can be very sensitive to those sizes: making one residue 7% smaller cut one cycle's a hundredfold, and giving fragments that differ only in H their own sizes, in place of one, moved some onsets by over 200 K, in several functionals alike. Growth counts as the film's where it's near its composition, the precursor doesn't go on depositing with its residues, and no one foreign solid stays favoured, with over one atom a nm² of its foreign elements on the face, through all the doses (in unlimited growth, the precursor's) of the last cycle, or of most of the last ones where they swing. One usually is after some dose, so a real film may be impure. Growth doesn't count as self-limited where a longer dose of the precursor, or of a co-reactant with Al or Zn, was found to raise the deposit steeply, to several layers. All four functionals put every checked deposition from a halide, a carbonyl or RuO4 too far uphill, by about half of its enthalpy's mean size, so a lack of growth, or etching, may be false even where they agree. This model missed our pass mark against published processes (70% of each outcome right, and temperatures within 50 K, better than guessing their median and 75% in order). So did an earlier version, whose cases guided its changes. It ran at its own doses, on flat faces, and is fitted to no case, but wasn't built blind to any. Growth counted, self-limited or not, at any temperature that the paper tried, unless one foreign solid stayed favoured. The figures are rev-vdW-DF2's. Its new cases are too few for a pass. Of 6 processes that grew the metal, it grew it in 3, but all of those are just old cases with one more dose. In 6 that grew an oxide or a nitride, it grew no metal, but nothing else either. For 7 precursors, its temperatures of decomposition were a mean 219 K from the published ones (42% of the absolute temperature; +162 K with its sign), or 120 K (23%; +40 K) if their carbon can become graphite, against 85 K for guessing their median. Many of the published ones are only upper bounds, and one is disputed. On the old cases, which are no test of the changes, it grew the metal in 19 of the 24 that did (RPBE in 4, and rev-vdW-DF2 in 2 if every adsorbate crowds every other), and wrongly in 3 of the 11 that didn't. It was off by 78 K (16%; +58 K) in 18 lowest reported temperatures of growth, against 47 K for guessing, and by 267 K (50%; +255 K) in 8 of decomposition, or 126 K (24%; +37 K) with graphite, against 86 K. Temperatures outside 50 to 650 °C count as those ends, and without graphite 9 of the 15 precursors didn't decompose below 650 °C. Most of the processes that grew the metal burn the ligands of Ru, Rh or Ir, and none confirms the model's growth from a chloride, or of a silicide or an aluminide. The model also missed our pass mark on published processes for Co, Cu, Ni, Pt, W and four nitrides, with no silicide or aluminide among them. They were listed beforehand, but the model was then changed after runs on closely related cycles, and a few weren't calculated. In rev-vdW-DF2 it grew the metal in 13 of 15 that did (7 if every adsorbate crowds every other, and 4 in RPBE), though two of those were only a Cu precursor's own decomposition. The count stayed at 13 until more of nitrogen's steps were added, which made it 14, but that came after these results had been seen, so the gain is no test. It grew the metal in just 2 of 12 more that had been set aside as poorer tests. It grew a conducting nitride in 2 of 10 that did, and only from 450 °C. Of 28 that gave an oxide, another nitride or nothing, it wrongly grew the conductor in 11 (4 with that crowding), and nothing in 14. With O₂ or O₃ as the only co-reactant, all 12 processes of Co, Cu, Ni and W really gave oxides, but it gave the metal in 7. It was off by a mean 122 K (23% of the absolute temperature; +89 K with its sign) in 11 lowest reported temperatures of growth, most of all on the nitrides, against 79 K for guessing their median. In 11 temperatures of decomposition, many only bounds and none on Cu or Ni, it was off by 264 K (51%; +264 K), or 135 K (26%; +84 K) with graphite, against 66 K. Those figures count as 650 °C the 2 that didn't grow below that, and the 7 that didn't decompose (1 with graphite)."], "members": [{"member": "NiAl(100)", "note": "No temperature can be given in RPBE. With shared crowding, none. The precursor's carbon has no sink in the model's main runs, so any that stays shuts the face, and limits the growth by assumption. A lack of deposition by the precursor alone, or a window's upper end, is therefore no sign that it's stable. In the other limit, if its carbon can also become graphite with no barrier, which may be too easy, the precursor alone first goes on depositing at 400 °C in rev-vdW-DF2. Only bare C atoms and chains become graphite, so any other fragments can jam the face, and delay that by over 100 K.", "rev-vdW-DF2": 673.0, "r²SCAN+rVV10": 723.0, "optB88-vdW": 673.0}, {"member": "NiAl(110)", "note": "No temperature can be given in RPBE. Any metal from the precursor by itself grows at this compound face's rates, though it would soon cover the face, so such growth may be false. The precursor's carbon has no sink in the model's main runs, so any that stays shuts the face, and limits the growth by assumption. A lack of deposition by the precursor alone, or a window's upper end, is therefore no sign that it's stable. In the other limit, if its carbon can also become graphite with no barrier, which may be too easy, the precursor alone first goes on depositing at 225 °C in rev-vdW-DF2. Only bare C atoms and chains become graphite, so any other fragments can jam the face, and delay that by over 100 K.", "rev-vdW-DF2": 498.0, "r²SCAN+rVV10": 623.0, "optB88-vdW": 523.0}, {"member": "Ni₂Al₃(10-11)", "note": "No temperature can be given in RPBE. With shared crowding, none. The precursor's carbon has no sink in the model's main runs, so any that stays shuts the face, and limits the growth by assumption. A lack of deposition by the precursor alone, or a window's upper end, is therefore no sign that it's stable. In the other limit, if its carbon can also become graphite with no barrier, which may be too easy, the precursor alone first goes on depositing at 400 °C in rev-vdW-DF2. Only bare C atoms and chains become graphite, so any other fragments can jam the face, and delay that by over 100 K.", "rev-vdW-DF2": 673.0, "r²SCAN+rVV10": 723.0, "optB88-vdW": 673.0}], "agreement": {"margin": 25.0, "all methods": {"on_each_member's_sign": {"agree": 3, "disagree": 0}, "on_each_pair's_order": {"agree": 2, "disagree": 0, "too_close_to_tell": 1}}, "r²SCAN+rVV10 against rev-vdW-DF2": {"on_each_member's_sign": {"agree": 3, "disagree": 0}, "on_each_pair's_order": {"agree": 2, "disagree": 0, "too_close_to_tell": 1}, "mean_difference": 75.0, "mean_absolute_difference_as_percent_of_the_mean_size": 12.2, "mean_absolute_difference_in_changes_between_members_as_percent_of_their_mean_size": 42.9}, "optB88-vdW against rev-vdW-DF2": {"on_each_member's_sign": {"agree": 3, "disagree": 0}, "on_each_pair's_order": {"agree": 2, "disagree": 0, "too_close_to_tell": 1}, "mean_difference": 8.33, "mean_absolute_difference_as_percent_of_the_mean_size": 1.4, "mean_absolute_difference_in_changes_between_members_as_percent_of_their_mean_size": 14.3}}}, {"quantity": "the width of the film's window of self-limited growth up to 400 °C, in K (25 for each temperature in it)", "methods_and_checks": ["Our own mean-field simulations of thermal ALD on one face of the film, every 25 °C from 50 to 650 °C, with rate constants from plane-wave DFT: rev-vdW-DF2's structures and vibrations, and each functional's single points. Doses are 10 Pa of the precursor for 2 s and 100 Pa of each co-reactant for 10 s. optB88-vdW is close kin to rev-vdW-DF2, and RPBE has no dispersion, which can give a molecule a false barrier to landing. The model has only the film's own surface and buries free carbon only where a quantity says so, so it can miss the decomposition that ends a real window. It assumes that by-products never return, so that an uphill cycle can run, that a dose of Si or B limits itself, and that just one layer of a compound film can react in a cycle, and mixes freely. It also assumes that H and a co-reactant's own species don't crowd the precursor's, though in DFT's layers they do. Many windows rest on that, so a note gives rev-vdW-DF2's value with shared crowding where it differs. Each cycle has its own list of steps, whose choice can change a carbon-bearing precursor's growth hundreds of times, and decide whether there is any. A full layer can jam, since a step's products need their whole size in it, which can give a false lack of growth. Growth can be very sensitive to those sizes: making one residue 7% smaller cut one cycle's a hundredfold, and giving fragments that differ only in H their own sizes, in place of one, moved some onsets by over 200 K, in several functionals alike. Growth counts as the film's where it's near its composition, the precursor doesn't go on depositing with its residues, and no one foreign solid stays favoured, with over one atom a nm² of its foreign elements on the face, through all the doses (in unlimited growth, the precursor's) of the last cycle, or of most of the last ones where they swing. One usually is after some dose, so a real film may be impure. Growth doesn't count as self-limited where a longer dose of the precursor, or of a co-reactant with Al or Zn, was found to raise the deposit steeply, to several layers. All four functionals put every checked deposition from a halide, a carbonyl or RuO4 too far uphill, by about half of its enthalpy's mean size, so a lack of growth, or etching, may be false even where they agree. This model missed our pass mark against published processes (70% of each outcome right, and temperatures within 50 K, better than guessing their median and 75% in order). So did an earlier version, whose cases guided its changes. It ran at its own doses, on flat faces, and is fitted to no case, but wasn't built blind to any. Growth counted, self-limited or not, at any temperature that the paper tried, unless one foreign solid stayed favoured. The figures are rev-vdW-DF2's. Its new cases are too few for a pass. Of 6 processes that grew the metal, it grew it in 3, but all of those are just old cases with one more dose. In 6 that grew an oxide or a nitride, it grew no metal, but nothing else either. For 7 precursors, its temperatures of decomposition were a mean 219 K from the published ones (42% of the absolute temperature; +162 K with its sign), or 120 K (23%; +40 K) if their carbon can become graphite, against 85 K for guessing their median. Many of the published ones are only upper bounds, and one is disputed. On the old cases, which are no test of the changes, it grew the metal in 19 of the 24 that did (RPBE in 4, and rev-vdW-DF2 in 2 if every adsorbate crowds every other), and wrongly in 3 of the 11 that didn't. It was off by 78 K (16%; +58 K) in 18 lowest reported temperatures of growth, against 47 K for guessing, and by 267 K (50%; +255 K) in 8 of decomposition, or 126 K (24%; +37 K) with graphite, against 86 K. Temperatures outside 50 to 650 °C count as those ends, and without graphite 9 of the 15 precursors didn't decompose below 650 °C. Most of the processes that grew the metal burn the ligands of Ru, Rh or Ir, and none confirms the model's growth from a chloride, or of a silicide or an aluminide. The model also missed our pass mark on published processes for Co, Cu, Ni, Pt, W and four nitrides, with no silicide or aluminide among them. They were listed beforehand, but the model was then changed after runs on closely related cycles, and a few weren't calculated. In rev-vdW-DF2 it grew the metal in 13 of 15 that did (7 if every adsorbate crowds every other, and 4 in RPBE), though two of those were only a Cu precursor's own decomposition. The count stayed at 13 until more of nitrogen's steps were added, which made it 14, but that came after these results had been seen, so the gain is no test. It grew the metal in just 2 of 12 more that had been set aside as poorer tests. It grew a conducting nitride in 2 of 10 that did, and only from 450 °C. Of 28 that gave an oxide, another nitride or nothing, it wrongly grew the conductor in 11 (4 with that crowding), and nothing in 14. With O₂ or O₃ as the only co-reactant, all 12 processes of Co, Cu, Ni and W really gave oxides, but it gave the metal in 7. It was off by a mean 122 K (23% of the absolute temperature; +89 K with its sign) in 11 lowest reported temperatures of growth, most of all on the nitrides, against 79 K for guessing their median. In 11 temperatures of decomposition, many only bounds and none on Cu or Ni, it was off by 264 K (51%; +264 K), or 135 K (26%; +84 K) with graphite, against 66 K. Those figures count as 650 °C the 2 that didn't grow below that, and the 7 that didn't decompose (1 with graphite)."], "members": [{"member": "NiAl(100)", "note": "The precursor's carbon has no sink in the model's main runs, so any that stays shuts the face, and limits the growth by assumption. A lack of deposition by the precursor alone, or a window's upper end, is therefore no sign that it's stable. In the other limit, if its carbon can also become graphite with no barrier, which may be too easy, the precursor alone first goes on depositing at 400 °C in rev-vdW-DF2. Only bare C atoms and chains become graphite, so any other fragments can jam the face, and delay that by over 100 K.", "rev-vdW-DF2": 0.0, "r²SCAN+rVV10": 0.0, "optB88-vdW": 0.0, "RPBE": 0.0}, {"member": "NiAl(110)", "note": "Any metal from the precursor by itself grows at this compound face's rates, though it would soon cover the face, so such growth may be false. The precursor's carbon has no sink in the model's main runs, so any that stays shuts the face, and limits the growth by assumption. A lack of deposition by the precursor alone, or a window's upper end, is therefore no sign that it's stable. In the other limit, if its carbon can also become graphite with no barrier, which may be too easy, the precursor alone first goes on depositing at 225 °C in rev-vdW-DF2. Only bare C atoms and chains become graphite, so any other fragments can jam the face, and delay that by over 100 K. ", "rev-vdW-DF2": 0.0, "r²SCAN+rVV10": 0.0, "optB88-vdW": 0.0, "RPBE": 0.0}, {"member": "Ni₂Al₃(10-11)", "note": "The precursor's carbon has no sink in the model's main runs, so any that stays shuts the face, and limits the growth by assumption. A lack of deposition by the precursor alone, or a window's upper end, is therefore no sign that it's stable. In the other limit, if its carbon can also become graphite with no barrier, which may be too easy, the precursor alone first goes on depositing at 400 °C in rev-vdW-DF2. Only bare C atoms and chains become graphite, so any other fragments can jam the face, and delay that by over 100 K.", "rev-vdW-DF2": 0.0, "r²SCAN+rVV10": 0.0, "optB88-vdW": 0.0, "RPBE": 0.0}], "agreement": {"margin": 25.0, "all methods but RPBE": {"on_each_member's_sign": {"agree": 0, "disagree": 0, "too_close_to_tell": 3}, "on_each_pair's_order": {"agree": 0, "disagree": 0, "too_close_to_tell": 3}}, "all methods": {"on_each_member's_sign": {"agree": 0, "disagree": 0, "too_close_to_tell": 3}, "on_each_pair's_order": {"agree": 0, "disagree": 0, "too_close_to_tell": 3}}, "r²SCAN+rVV10 against rev-vdW-DF2": {"on_each_member's_sign": {"agree": 0, "disagree": 0, "too_close_to_tell": 3}, "on_each_pair's_order": {"agree": 0, "disagree": 0, "too_close_to_tell": 3}, "mean_difference": 0.0, "mean_absolute_difference_as_percent_of_the_mean_size": null, "mean_absolute_difference_in_changes_between_members_as_percent_of_their_mean_size": null}, "optB88-vdW against rev-vdW-DF2": {"on_each_member's_sign": {"agree": 0, "disagree": 0, "too_close_to_tell": 3}, "on_each_pair's_order": {"agree": 0, "disagree": 0, "too_close_to_tell": 3}, "mean_difference": 0.0, "mean_absolute_difference_as_percent_of_the_mean_size": null, "mean_absolute_difference_in_changes_between_members_as_percent_of_their_mean_size": null}, "RPBE against rev-vdW-DF2": {"on_each_member's_sign": {"agree": 0, "disagree": 0, "too_close_to_tell": 3}, "on_each_pair's_order": {"agree": 0, "disagree": 0, "too_close_to_tell": 3}, "mean_difference": 0.0, "mean_absolute_difference_as_percent_of_the_mean_size": null, "mean_absolute_difference_in_changes_between_members_as_percent_of_their_mean_size": null}}}]}